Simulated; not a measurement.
{"formula": "Hf(SeO3)2", "space_group": "P2_1/c", "property": "band gap", "method": {"name": "HSE06, without phonons or spin–orbit coupling, but for the values that name the coupling", "program": "dft"}, "notes": ["The change that spin–orbit coupling makes to the gap is from HSE06 made self-consistent with it."], "values": {"band_gap_eV": 5.69, "gap_type": "direct", "valence_top_at": "Γ", "conduction_bottom_at": "Γ", "least_direct_gap_eV": 5.69, "band_gap_with_spin_orbit_eV": 5.67, "least_direct_gap_with_spin_orbit_eV": 5.67}, "structure": {"cell": {"a": 4.967, "b": 8.664, "c": 7.013, "beta": 110.53}, "sites": [["Hf", "2a", 0, 0, 0], ["Se", "4e", 0.351, 0.1337, 0.6651], ["O", "4e", 0.106, 0.0431, 0.7436], ["O", "4e", 0.241, 0.1802, 0.16], ["O", "4e", 0.3576, 0.6428, 0.6167]], "relaxed_in": "r²SCAN", "starting_structure": "a guess, made by putting other elements into another crystal's structure, and relaxing or resizing it with learned potentials"}, "ground_state": {"method": "r²SCAN", "program": "dft", "energy_above_hull_meV_per_atom": 0, "band_gap_eV": 4.66, "band_gap_with_spin_orbit_eV": 4.64, "magnetic_order": "none"}, "notes_on_the_results": {"on_the_method": {"known_error": "In our tests on crystals other than halides to which it gave 4 to 6 eV, HSE06 missed 14 measured band gaps by 0.4 eV on average, nearly always too narrow, and 28 edges of absorption by as much, either way."}}, "run_times": {"this_property": ["HSE06 single point with band energies (18 atoms, 24 k-points, bands at 7 k-points): 42 s on 16 vCPUs (AMD EPYC).", "HSE06 single point (18 atoms, 12 k-points): 8 s on 16 vCPUs (AMD EPYC).", "HSE06+SOC single point (18 atoms, 12 k-points): 68 s on 16 vCPUs (AMD EPYC).", "Together these used 31 vCPU-minutes."]}}